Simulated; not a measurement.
{"property": "local vibrational modes of a defect", "host": "germanium", "formula": "Ge", "defect": "P on a site of Ge paired with a vacancy of Ge", "symbol": "P_Ge–v_Ge", "charge": "-2", "method": "Plane-wave PAW DFT in VASP 6.6.1, in the meta-GGA r²SCAN, was to relax the defect in a supercell, of 64 sites with a 2×2×2 k-mesh, and find its modes by finite displacements. The form and spin that it starts from were the lowest at this charge in HSE06, in a search of many sites, shapes and spins in our DFT code, on an earlier build, in which this charge is stable for some Fermi levels. That leaves out states whose carrier spreads into the host's bands. Such a search misses a lower form in about 4% of cases.", "no_result_in_r²SCAN_in_that_cell": "Its highest filled level and its lowest empty one nearly coincide. So it has no wavenumbers here, which doesn't show that the real defect lacks local modes.", "run_times": ["r²SCAN relaxation, force constants and local modes, in VASP, with no result: 2,577 s on 32 vCPUs (Intel Xeon)."]}